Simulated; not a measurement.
{"formula": "AgTeOF3", "space_group": "P4_2/n", "property": "band gap", "method": {"name": "HSE06, without phonons or spin–orbit coupling, but for the values that name the coupling", "program": "dft", "known_error": "In our tests on crystals other than halides to which it gave 4 to 6 eV, HSE06 missed 14 measured band gaps by 0.4 eV on average, nearly always too narrow, and 28 edges of absorption by as much, either way."}, "notes": ["The change that spin–orbit coupling makes to the gap is from HSE06 made self-consistent with it."], "values": {"band_gap_eV": 4.56, "gap_type": "direct", "valence_top_at": "A", "conduction_bottom_at": "A", "least_direct_gap_eV": 4.56, "band_gap_with_spin_orbit_eV": 4.48, "least_direct_gap_with_spin_orbit_eV": 4.48}, "structure": {"origin_choice": 2, "cell": {"a": 9.898, "c": 7.254}, "sites": [["Ag", "2a", 0.25, 0.25, 0.25], ["Ag", "2b", 0.25, 0.25, 0.75], ["Ag", "4c", 0, 0, 0], ["Te", "8g", 0.0942, 0.6224, 0.0432], ["O", "8g", 0.0043, 0.0319, 0.6649], ["F", "8g", 0.0103, 0.2345, 0.3761], ["F", "8g", 0.0779, 0.2516, 0.9795], ["F", "8g", 0.1105, 0.6892, 0.3061]], "relaxed_in": "r²SCAN", "starting_structure": "a guess, made by putting other elements into another crystal's structure, and relaxing or resizing it with learned potentials"}, "ground_state": {"method": "r²SCAN", "program": "dft", "energy_above_hull_meV_per_atom": 0, "band_gap_eV": 3.33, "band_gap_with_spin_orbit_eV": 3.25, "magnetic_order": "none"}, "run_times": {"this_property": ["HSE06 single point with band energies (48 atoms, 8 k-points, bands at 2 k-points): 55 s on 32 vCPUs (Intel Xeon).", "HSE06 single point (48 atoms, 8 k-points): 27 s on 32 vCPUs (Intel Xeon).", "HSE06+SOC single point (48 atoms, 8 k-points): 4.8 min on 32 vCPUs (Intel Xeon).", "Together these used 3.3 vCPU-hours."]}}